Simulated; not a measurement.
{"property": "nucleation of a metal on a surface: a small cluster, flat against heaped", "metal": "Rh", "atoms": 5, "substrate": "monolayer 1T-PtSe₂", "series": ["Rh clusters on monolayer 1T-PtSe₂, by the number of atoms", "Clusters of 5 atoms on monolayer 1T-PtSe₂, by the metal", "Clusters of 5 Rh atoms, by the substrate"], "slab": "It's one free-standing layer. Its cell has 48 atoms.", "method": "Plane-wave PAW DFT, with a dipole correction, a 2×2 k-mesh and 0.03 eV of Gaussian smearing, from which the energies are extrapolated to none. r²SCAN+rVV10 (cutoff 570 eV) chose the structures. PBEsol (420 eV) and rev-vdW-DF2 (420 eV) relaxed those again wherever they give a value, with no wider search. Each of these has its own lattice constant. In the DFT code each final energy had a search for lower electronic states with collinear spins, which doesn't try every magnetic order. There is no spin–orbit, zero-point or thermal term, and no vibrations were calculated. The free atom is in each method's lowest state, which needn't be the real atom's.", "search": "The learned potentials PET-MAD-S v1.6.0 and PET-OMat-S v1.0.0 (with D3) and a third one relaxed 470 random, grown and altered starts, and any that split or came within 4.3 Å of its periodic image was dropped. r²SCAN+rVV10 at 450 eV on a 1×1 k-mesh shifted off Γ began to relax 26 of their low structures, and went on with 9, of which 3 had the full settings. A potential also chose some of the relaxations' steps, but every structure here ends on DFT's own forces (at most 0.06 eV/Å, or 0.08 in the other relaxed methods). The lone adatom was relaxed from a structure that another search had found.", "definitions": "A cluster is heaped if an atom sits on top of others, or stands over 1.2 Å above one and clearly further from the slab, so an upright one counts. Any other is called flat, and can be tilted, puckered or even three-dimensional. Either may be a saddle. One under which a bond of the slab has parted counts apart, as reacted. Reactions, alloying and defects weren't searched for. But for their difference, the energies are of the lower of flat and heaped, and a positive binding is a gain.", "known_errors": "This method missed our own marks against measurements. In r²SCAN+rVV10, dimers' binding on metals had a median error of 47% (0.09 eV; always guessing the measured median gives 34%), too strong in 6 of 14, with the right sign in 10 of 11 changes over 0.1 eV. Lone atoms' binding, nearly all on metals, had a median error of 26% (0.53 eV; always guessing the measured median gives 15%), too strong in 21 of 26, with the right sign in 48 of 62 changes over 0.1 eV. Whether the flat cluster of six is the lower gave the observed wetting in 50 of 59 pairs, and wrongly said 'wets' in 9 and 'does not wet' in 0, while guessing that metals alone are wetted gets 50. No nitride, silica or passivated face was among these. A search of twice the effort from another seed, on 25 random pairs of this sort, ended over 0.1 eV lower for 8 of 129 structures and as much higher for 1 (by at most 1.2 eV, or 11% of that one's binding against free atoms). It found 6 forms that the first hadn't, and missed 3. With a denser mesh (and a metal one layer thicker) or a wider sheet, the binding per atom of 12 clusters of four against free atoms moved by at most 0.09 eV (2%). Heaped less flat moved by at most 0.11 eV (10% of its mean size), but for one case whose new search missed the lowest heap, by 2.0 eV.", "doubts": ["Some of these results are doubtful; see the notes after them."], "note": "Its flat form's atoms differ in height by 1.1 Å, so that form isn't a level layer.", "energies_eV": {"heaped less flat, for the whole cluster (positive if flat is lower)": {"r²SCAN+rVV10": -0.84, "PBEsol": -0.5, "rev-vdW-DF2": -0.56}, "binding per atom, against lone adatoms": {"r²SCAN+rVV10": 0.72, "PBEsol": 0.71, "rev-vdW-DF2": 0.67}, "binding of the last atom, against a lone adatom": {"r²SCAN+rVV10": 1.19, "PBEsol": 1.02, "rev-vdW-DF2": 1.1}, "energy per atom over the bulk metal": {"r²SCAN+rVV10": 2.07, "PBEsol": 2.05, "rev-vdW-DF2": 2.0}, "binding per atom, against free atoms": {"r²SCAN+rVV10": 3.72, "PBEsol": 4.62, "rev-vdW-DF2": 4.11}, "binding against two clusters, of 3 and 2 atoms": {"r²SCAN+rVV10": 2.08}}, "agreement_on_the_sign": {"heaped less flat, for the whole cluster (positive if flat is lower)": "all 3 methods agree", "binding per atom, against lone adatoms": "all 3 methods agree"}, "reacted_over_the_lowest_intact_in_r²SCAN+rVV10_eV": -2.64, "structures_in_r²SCAN+rVV10": {"surface_cell_ang": [[14.74, 0.0], [7.37, 12.76]], "flat": {"shape": "three-dimensional", "raised_atoms": 0, "distances_between_neighbours_ang": [2.64, 2.67, 2.68, 2.97], "each_atom's_nearest_in_the_slab_ang": ["Se 2.29, Se 2.37", "Se 2.28, Se 2.46, Se 2.53", "Se 2.35, Se 2.40", "Se 2.29, Se 2.47, Se 2.48", "Se 2.31, Se 2.44, Se 2.53"], "heights_over_the_clean_slab's_highest_atom_but_H_ang": [2.17, 1.15, 1.93, 1.16, 1.09], "largest_move_of_a_slab_atom_but_H_ang": 0.82, "bader_charge_e": 0.23, "atoms'_Hirshfeld_moments_muB": [0.0, 0.2, 0.2, 0.3, -0.2], "moment_of_the_cell_muB": 1.0, "work_function_eV": 4.58, "binding_within_the_cluster_lifted_off_and_frozen_eV": 7.9, "binding_of_that_frozen_cluster_to_the_slab_eV": 9.87, "distance_to_its_periodic_image_ang": 9.7, "atoms_from_its_middle_ang": ["Rh -0.75 -0.94 0.67", "Rh 1.95 -0.25 -0.35", "Rh -1.83 1.51 0.43", "Rh 0.37 2.79 -0.34", "Rh 0.26 -3.12 -0.41"], "nearest_slab_atoms_ang": ["Se -0.09 0.62 -0.87", "Se -1.72 -2.16 -1.11", "Se -3.26 0.91 -1.40", "Se 2.25 -2.35 -1.60", "Se -1.41 4.10 -1.45", "Se 2.17 4.05 -1.48", "Se 3.96 0.80 -1.48", "Se 0.42 -5.41 -1.48", "Pt 0.52 -3.45 -3.06", "Pt 0.39 3.15 -3.00", "Pt 2.31 -0.26 -3.04"]}, "heaped": {"shape": "three-dimensional", "raised_atoms": 1, "distances_between_neighbours_ang": [2.47, 2.5, 2.51, 2.57, 2.58, 2.61, 2.63], "each_atom's_nearest_in_the_slab_ang": ["Se 2.30, Se 2.47, Se 2.60", "Se 2.98", "Se 2.38, Se 2.45", "Se 2.35, Se 2.47, Se 2.53", "Se 2.41"], "heights_over_the_clean_slab's_highest_atom_but_H_ang": [1.04, 2.95, 1.73, 1.36, 1.98], "largest_move_of_a_slab_atom_but_H_ang": 0.34, "bader_charge_e": 0.31, "atoms'_Hirshfeld_moments_muB": [0.4, 0.8, 0.2, 0.1, 0.8], "moment_of_the_cell_muB": 3.0, "highest_filled_and_lowest_empty_level_on_the_mesh_from_the_vacuum_eV": [-4.66, -4.47], "binding_within_the_cluster_lifted_off_and_frozen_eV": 11.58, "binding_of_that_frozen_cluster_to_the_slab_eV": 7.04, "distance_to_its_periodic_image_ang": 11.0, "atoms_from_its_middle_ang": ["Rh 0.06 1.88 -0.77", "Rh 0.47 0.32 1.14", "Rh -0.58 -1.61 -0.08", "Rh 1.96 -1.05 -0.45", "Rh -1.91 0.46 0.17"], "nearest_slab_atoms_ang": ["Se 0.23 -0.18 -1.79", "Se -3.33 0.18 -1.77", "Se -1.56 -3.04 -1.81", "Se 2.14 -3.12 -1.77", "Se -1.58 3.37 -1.88", "Se 3.82 0.05 -1.76", "Se 1.96 3.31 -1.84", "Pt 0.22 2.43 -3.39", "Pt 2.10 -0.96 -3.30", "Pt -1.64 -0.95 -3.23"]}, "reacted": {"shape": "three-dimensional", "distances_between_neighbours_ang": [2.47, 2.56, 2.58, 2.63, 2.63, 2.64, 2.66, 2.76, 3.29], "each_atom's_nearest_in_the_slab_ang": ["Se 2.34, Se 2.43", "Se 2.36", "Pt 2.54, Pt 2.60, Pt 2.65", "Se 2.33, Se 2.39", "Se 2.34, Se 2.39, Se 2.59"], "heights_over_the_clean_slab's_highest_atom_but_H_ang": [1.46, 2.44, -0.1, 1.15, 1.25], "slab_bonds_parted": {"Pt–Se": 3}, "largest_move_of_a_slab_atom_but_H_ang": 3.4, "bader_charge_e": 0.61, "atoms'_Hirshfeld_moments_muB": [0.2, 1.2, 0.8, 0.6, 0.2], "moment_of_the_cell_muB": 3.0, "highest_filled_and_lowest_empty_level_on_the_mesh_from_the_vacuum_eV": [-4.92, -4.71], "distance_to_its_periodic_image_ang": 10.9, "atoms_from_its_middle_ang": ["Rh -0.45 1.64 0.22", "Rh 0.41 -0.64 1.20", "Rh 0.02 -0.44 -1.34", "Rh 2.03 0.71 -0.09", "Rh -2.00 -1.26 0.01"], "nearest_slab_atoms_ang": ["Se 3.51 -0.55 -1.37", "Se -1.69 0.32 1.71", "Se -3.79 -0.44 -1.34", "Se 1.58 2.80 -1.16", "Se -1.95 2.80 -1.30", "Pt 1.77 -1.52 -2.84", "Se -1.94 -3.53 -1.24", "Pt -0.14 1.75 -2.72", "Pt -1.96 -1.48 -2.77", "Pt 3.54 1.70 -2.54", "Se 1.73 0.69 -3.97"]}}, "lone_adatom": {"binding_against_the_free_atom_eV": {"r²SCAN+rVV10": 3.01, "PBEsol": 3.91, "rev-vdW-DF2": 3.44}, "in_r²SCAN+rVV10": {"each_atom's_nearest_in_the_slab_ang": ["Se 2.29, Se 2.52, Se 2.52, Pt 2.61"], "heights_over_the_clean_slab's_highest_atom_but_H_ang": [1.06], "largest_move_of_a_slab_atom_but_H_ang": 0.54, "bader_charge_e": 0.16, "atoms'_Hirshfeld_moments_muB": [0.5], "moment_of_the_cell_muB": 1.0, "highest_filled_and_lowest_empty_level_on_the_mesh_from_the_vacuum_eV": [-5.01, -4.84]}}, "free_atom's_unpaired_electrons": {"r²SCAN+rVV10": 3.0, "PBEsol": 3.0, "rev-vdW-DF2": 3.0, "HSE06+D3(BJ)": 3.0}, "bulk_metal_cohesive_energy_eV": {"r²SCAN+rVV10": 5.79, "PBEsol": 6.68, "rev-vdW-DF2": 6.11}, "clean_slab_in_r²SCAN+rVV10": {"band_edges_from_the_vacuum_on_a_3x3_mesh_through_Gamma_eV": [-5.95, -4.36]}, "other_runs": "Those of the lone adatom, the clean slab and the other references are in this pair's record of two atoms, and each smaller cluster's in its own.", "notes_on_the_results": {"doubts": ["With 2, 3, 4 and 5 Rh a reacted structure lies lower in r²SCAN+rVV10, so the intact ones that the energies use are only metastable.", "The program questioned the state or energy of the flat cluster of 4 in HSE06+D3(BJ) (unconfirmed_state)."]}, "run_times": ["relaxations with a learned potential, and not DFT, 5 runs (53 atoms): 1 to 14 s each on one shared H100.", "search for a cluster's structures on the learned potential PET-MAD-S v1.6.0 (53 atoms): 186 s on 8 vCPUs (AMD EPYC).", "search for a cluster's structures on the learned potential PET-OMat-S v1.0.0 (53 atoms): 174 s on 8 vCPUs (AMD EPYC).", "r²SCAN+rVV10 points of a first look at a cluster, in the DFT code, 12 runs (53 atoms): 280 to 1,323 s each on 8 vCPUs (AMD EPYC, AMD EPYC 9755, Intel Xeon).", "r²SCAN+rVV10 points of a first look at a cluster (first steps chosen on PET-MAD-S v1.6.0, corrected to them), in the DFT code, 7 runs (53 atoms): 240 to 693 s each on 8 vCPUs (AMD EPYC, Intel Xeon).", "r²SCAN+rVV10 points of a first look at a cluster (first steps chosen on PET-OMat-S v1.0.0, corrected to them), in the DFT code, 7 runs (53 atoms): 396 to 1,891 s each on 8 vCPUs (AMD EPYC 9755, Intel Xeon).", "r²SCAN+rVV10 points that relax a cluster (first steps chosen on PET-OMat-S v1.0.0, corrected to them), in the DFT code, 4 runs (53 atoms): 63 to 535 s each on 8 vCPUs (AMD EPYC).", "r²SCAN+rVV10 points that relax a cluster (first steps chosen on PET-MAD-S v1.6.0, corrected to them), in the DFT code, 2 runs (53 atoms): 418 to 1,220 s each on 8 vCPUs (Intel Xeon).", "r²SCAN+rVV10 points that relax a cluster, in the DFT code, 3 runs (53 atoms): 163 to 697 s each on 8 vCPUs (AMD EPYC, Intel Xeon).", "r²SCAN+rVV10 points that relax a cluster, with the search for lower states (first steps chosen on PET-OMat-S v1.0.0, corrected to them), in the DFT code (53 atoms): 3,130 s on 16 vCPUs (AMD EPYC 9755).", "r²SCAN+rVV10 points that relax a cluster, with the search for lower states, in the DFT code (53 atoms): 1,801 s on 16 vCPUs (Intel Xeon).", "r²SCAN+rVV10 points that relax a cluster, with the search for lower states (first steps chosen on PET-MAD-S v1.6.0, corrected to them), in the DFT code (53 atoms): 1,909 s on 16 vCPUs (Intel Xeon 6975P-C).", "PBEsol points that relax a cluster, with the search for lower states (first steps chosen on PET-OMat-S v1.0.0, corrected to them), in the DFT code (53 atoms): 269 s on 16 vCPUs (AMD EPYC).", "rev-vdW-DF2 points that relax a cluster, with the search for lower states (first steps chosen on PET-OMat-S v1.0.0, corrected to them), in the DFT code (53 atoms): 285 s on 16 vCPUs (AMD EPYC).", "r²SCAN+rVV10 single points of a cluster lifted off its slab, with the search for lower states, in the DFT code, 2 runs (5 atoms): 740 to 2,278 s each on 8 vCPUs (AMD EPYC 9755, Intel Xeon).", "PBEsol points that relax a cluster, with the search for lower states, in the DFT code (53 atoms): 482 s on 16 vCPUs (Intel Xeon).", "rev-vdW-DF2 points that relax a cluster, with the search for lower states, in the DFT code (53 atoms): 377 s on 16 vCPUs (AMD EPYC)."]}